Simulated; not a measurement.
{"property": "cleavage with guests", "host": "Al", "host_structure": "fcc", "plane": "(1 1 1)", "guest": "Cr on Al sites", "coverage": "3.63 per nm², which is 1 in 4 of the plane's own cells", "series": ["The cleavage of fcc Al on (1 1 1), with guests on Al sites, 1 in 4 cells", "The cleavage of fcc Al on (1 1 1), with Cr on Al sites"], "definition": "The guests lie in an ordered sheet at the cut. The work of separation is the energy to part the crystal at a cut, per unit area, and so is the sum of the two new faces' energies. The rigid one moves the two sides apart with no atom relaxed, and the traction is its slope with the opening. The relaxed work's change for each guest is the guest's energy on the new face less that in the crystal, which is the segregation energy in Rice and Wang's theory of embrittlement. A negative one weakens the crystal. The number of guests is fixed, as in a fast fracture, and every cell is neutral. The relaxed work takes them from their lowest form in the crystal to their lowest on a face, and the rigid one parts the crystal as it has relaxed around them. The rigid values are those of one cut. The cut one layer further along, or one that leaves the guests on the other half, can be weaker. Other defects of the same atoms in the crystal, such as an interstitial guest beside a vacancy, weren't searched, and may be lower. The z axis is the plane's normal, so a slab's upper face is (1 1 1).", "method": "r²SCAN in VASP 6.6.1 (a patched build), on 28 sites that are 16.1 Å thick, in a cell of 5.64 × 5.64 Å at 60°, with about 12.5 Å of vacuum once they're apart. The learned potential PET-MAD ranked the plane's cuts, of which r²SCAN's lowest was taken, and searched the clean faces for a reconstruction in this cell. It then relaxed the guest from the faces' outermost Al sites, and from each sort of Al site in the crystal, in 22 relaxations. r²SCAN relaxed the lowest forms, and every value and structure here is DFT's. In the crystal the plane's lattice and the cell's lean were held, and its height relaxed on the coarser mesh, so the traction at no opening isn't quite zero. The guest started from 10.5 and 3.5 μB, which VASP spreads over all its valence electrons, so that its d shell gets under half. Proposed forms in which a layer peels off, or a whole dense plane of a clean face slides onto other sites, were left out, since in a metastable crystal they begin another phase. The slab's middle, with 4 of its atoms, was held as in the crystal. The rest was relaxed on 48 k-points, and the energy is on 121 k-points, with Methfessel–Paxton smearing of 0.4 eV and, where its faces differ, a dipole correction. A relaxation had that only if the slab has a gap and its two vacuum levels differ by over 1 eV. The closed cell has the same points in the plane, and its cut was opened by lengthening its third vector, with fewer points along that as it opens, which can move the curve's tail by up to 3% of the work. All values are from plane waves to 600 eV and the PAW datasets Al and Cr_sv_GW. Stresses were corrected for the basis's Pulay stress. The clean cells were run without spin. PBEsol, RPBE and r²SCAN+rVV10 repeated the key energies, and the traction at r²SCAN's peak, as single points on its structures, strained to their own lattices, but for r²SCAN+rVV10, which is on r²SCAN's. The other functionals had the starting moments of r²SCAN's magnetic states, and tried no others. Bader's charges are from critic2. Neighbours are listed out to 3.44 Å, or to 1.22 times the nearest one's distance if that is more, and gaps are those on the k-mesh. There is no spin–orbit coupling, zero-point motion or temperature.", "known_errors": "On the cases calculated so far, the main method missed its check against published measurements, most of them taken from abstracts or at second hand: against solutes' measured enthalpies of segregation to elements' surfaces, the sign was right in 63 of 69. The size was off by 85% (0.33 eV) at the median of 30, and typically 1.7 times the measured one, and the order was right in 87% of the pairs whose measurements differ by over 30%. In a few tests, a finer k-mesh, a thicker slab or single points in a second code, our DFT code, moved a guest's change in the relaxed work by about 0.01 eV, or under 1% of its cell's work. A harder search of 9 random cases moved none by over 0.01 eV. Those forms are included, but a face, or a guest on a site, may have a lower one too. The changes in the rigid work and the traction depend far more on the guest's form, and on how it lies to the cut: with N in AlN, two equally low forms give the first as 0.0 and −1.0 eV. ", "change_in_the_relaxed_work_eV_per_guest": {"r2SCAN": 0.16, "PBEsol": 0.36, "RPBE": 0.23, "r2SCAN+rVV10": 0.19}, "agreement_on_that_change": "The methods agree on the sign. They span 0.2 eV, or 85% of their mean size.", "change_in_the_relaxed_work_percent": {"r2SCAN": 5.0, "PBEsol": 10.6, "RPBE": 8.5, "r2SCAN+rVV10": 4.9}, "change_in_the_rigid_work_eV_per_guest": {"r2SCAN": 0.19, "PBEsol": 0.42, "RPBE": 0.26, "r2SCAN+rVV10": 0.21}, "change_in_the_peak_traction_percent": {"r2SCAN": 7.2, "PBEsol": 17.2, "RPBE": 12.3, "r2SCAN+rVV10": 7.7}, "agreement_on_the_traction's_change": "The methods agree on the sign. They span 10 percentage points, or 90% of their mean size.", "relaxed_work_of_separation_J_per_m2": {"with_guests": {"r2SCAN": 1.984, "PBEsol": 2.16, "RPBE": 1.643, "r2SCAN+rVV10": 2.31}, "clean": {"r2SCAN": 1.89, "PBEsol": 1.954, "RPBE": 1.514, "r2SCAN+rVV10": 2.2}}, "peak_traction_GPa": {"with_guests": {"r2SCAN": 14.6, "PBEsol": 14.2, "RPBE": 12.1, "r2SCAN+rVV10": 15.1}, "clean": {"r2SCAN": 13.6, "PBEsol": 12.1, "RPBE": 10.8, "r2SCAN+rVV10": 14.0}}, "cut": {"bonds_broken_in_the_cell": "12 Al–Al of 2.82 Å", "outermost_atoms": "4 Al on both faces", "gap_between_its_atomic_planes_ang": 2.3}, "perfect_crystal_r2SCAN": {"space_group": "Fm-3m (225)", "conventional_cell_to_which_the_indices_refer": {"a_ang": 3.988}, "atoms": [{"element": "Al", "neighbours_ang": "12 Al at 2.820", "bader_charge_e": 0.0}]}, "guest_in_the_crystal_r2SCAN": {"distance_from_the_cut's_middle_ang": 1.13, "neighbours_ang": "6 Al at 2.783, 6 Al at 2.820", "bader_charge_e": -0.03, "moment_muB": 2.87, "expansion_along_the_normal_on_the_coarser_mesh_ang": -0.05, "that_on_the_finer_mesh_estimated_from_its_remaining_stress_ang": -0.02, "starts_on_the_coarser_mesh": [{"start": "one of the search's, from 10.5 μB on the guest", "ended": "as the one given"}, {"start": "one of the search's, from 3.5 μB on the guest", "energy_eV": 0.0}], "structure": {"cell_ang": [[5.64, 0.0, 0.0], [2.82, 4.884, 0.0], [-2.82, -1.628, 16.067]], "atoms_ang": ["Al 1.410 0.814 1.156", "Al 2.821 1.629 3.426", "Al 4.230 2.442 5.731", "Al 5.640 3.256 8.036", "Al 7.050 4.070 10.337", "Al 8.465 4.887 12.657", "Al 2.825 3.253 1.114", "Al 4.230 4.069 3.426", "Al 5.640 4.884 5.735", "Al 7.050 5.699 8.036", "Al 8.462 6.512 10.345", "Al 9.870 7.321 12.657", "Al 11.280 8.141 14.919", "Al 4.230 0.820 1.114", "Al 5.639 1.629 3.426", "Al 7.050 2.442 5.735", "Al 8.460 3.256 8.036", "Al 9.870 4.072 10.345", "Al 11.275 4.887 12.657", "Al 12.690 5.699 14.919", "Al 5.635 3.253 1.114", "Al 7.050 4.070 3.434", "Al 8.460 4.884 5.735", "Al 9.870 5.699 8.041", "Al 11.279 6.512 10.345", "Al 12.690 7.327 12.615", "Al 14.100 8.141 14.919", "Cr 9.870 5.699 14.919"]}}, "guest_on_a_face_r2SCAN": {"face": "upper", "height_over_the_host's_outermost_atom_ang": -0.12, "neighbours_ang": "3 Al at 2.735, 6 Al at 2.823", "bader_charge_e": 0.1, "moment_muB": 3.12, "work_function_eV": {"upper_face": 4.18, "lower_face": 4.06}, "moment_muB_per_cell": 3.27, "starts_on_the_coarser_mesh": [{"start": "one of the search's, from 10.5 μB on the guest", "ended": "as the one given"}, {"start": "one of the search's, from 3.5 μB on the guest", "energy_eV": 0.0}], "structure": {"cell_ang": [[5.64, 0.0, 0.0], [2.82, 4.884, 0.0], [0.0, 0.0, 26.3]], "atoms_ang": ["Al 1.408 0.812 6.212", "Al 2.819 1.626 8.532", "Al 4.228 2.440 10.837", "Al 5.638 3.254 13.158", "Al 7.048 4.068 15.473", "Al 8.457 4.881 17.772", "Al 2.819 3.253 6.205", "Al 4.228 4.067 8.532", "Al 5.637 4.882 10.839", "Al 7.048 5.696 13.158", "Al 8.461 6.508 15.466", "Al 9.868 7.326 17.772", "Al 11.292 8.130 20.090", "Al 4.228 0.813 6.205", "Al 5.637 1.626 8.532", "Al 7.048 2.439 10.839", "Al 8.458 3.254 13.158", "Al 9.868 4.072 15.466", "Al 11.279 4.881 17.772", "Al 12.688 5.712 20.090", "Al 5.637 3.253 6.205", "Al 7.048 4.068 8.529", "Al 8.459 4.882 10.839", "Al 9.868 5.696 13.158", "Al 11.275 6.508 15.466", "Al 12.688 7.324 17.742", "Al 14.084 8.130 20.090", "Cr 9.868 5.696 19.969"]}}, "clean_slab_r2SCAN": {"work_function_eV": 4.08, "largest_move_from_the_crystal's_sites_ang": 0.04}, "rigid_opening_with_guests_r2SCAN": {"columns": ["opening_ang", "energy_J_per_m2", "traction_GPa", "largest_moment_muB"], "rows": ["0 | 0.0 | -0.29 | 2.87", "0.25 | 0.167 | 11.7 | 2.97", "0.45 | 0.437 | 14.5 | 3.02", "0.5 | 0.51 | 14.6 | 3.04", "0.65 | 0.725 | 13.9 | 3.06", "0.9 | 1.039 | 11.1 | 3.1", "1.4 | 1.47 | 6.31 | 3.14", "2.2 | 1.796 | 2.5 | 3.16", "apart | 2.001 | – | 3.17"]}, "rigid_opening_clean_r2SCAN": {"columns": ["opening_ang", "energy_J_per_m2", "traction_GPa"], "rows": ["0 | 0.0 | 0.33", "0.25 | 0.172 | 11.3", "0.45 | 0.427 | 13.6", "0.65 | 0.695 | 12.9", "0.9 | 0.986 | 10.3", "1.4 | 1.387 | 5.84", "2.2 | 1.692 | 2.41", "apart | 1.893 | –"]}, "run_times": ["r²SCAN relaxation of the crystal, in VASP (1 atoms): 97 s on 16 vCPUs (AMD EPYC).", "a search of cuts and their faces on the learned potential PET-MAD (7 atoms): 77 s on 16 vCPUs (AMD EPYC).", "r²SCAN relaxation of a slab, in VASP (7 atoms): 46 s on 16 vCPUs (AMD EPYC).", "r²SCAN relaxation of a slab, from a shake, in VASP (7 atoms): 198 s on 16 vCPUs (AMD EPYC).", "a search of faces in a wider cell on the learned potential PET-MAD (28 atoms): 206 s on 16 vCPUs (AMD EPYC).", "r²SCAN relaxation of a slab, in VASP, 3 runs (28 atoms): 111 to 693 s each on 32 vCPUs (AMD EPYC, Intel Xeon).", "r²SCAN relaxation of a slab, from a shake, in VASP (28 atoms): 769 s on 32 vCPUs (AMD EPYC).", "a search of a guest's sites on the learned potential PET-MAD (28 atoms): 70 s on 16 vCPUs (AMD EPYC).", "r²SCAN single point of the closed cell, in VASP, 3 runs (28 atoms): 97 to 904 s each on 32 vCPUs (AMD EPYC, Intel Xeon).", "r²SCAN single point of a slab, in VASP, 4 runs (28 atoms): 180 to 618 s each on 32 vCPUs (AMD EPYC, Intel Xeon).", "r²SCAN single point of a partly opened cut, in VASP, 13 runs (28 atoms): 197 to 992 s each on 32 vCPUs (AMD EPYC, Intel Xeon).", "PBEsol relaxation of the crystal, in VASP (1 atoms): 20 s on 16 vCPUs (AMD EPYC).", "PBEsol single point of the closed cell, in VASP, 2 runs (28 atoms): 165 to 515 s each on 32 vCPUs (AMD EPYC).", "PBEsol single point of a slab, in VASP, 4 runs (28 atoms): 73 to 521 s each on 32 vCPUs (AMD EPYC, Intel Xeon).", "PBEsol single point of a partly opened cut, in VASP, 2 runs (28 atoms): 100 to 578 s each on 32 vCPUs (AMD EPYC).", "RPBE relaxation of the crystal, in VASP (1 atoms): 23 s on 16 vCPUs (AMD EPYC).", "RPBE single point of the closed cell, in VASP, 2 runs (28 atoms): 101 to 534 s each on 32 vCPUs (AMD EPYC).", "RPBE single point of a slab, in VASP, 4 runs (28 atoms): 60 to 437 s each on 32 vCPUs (AMD EPYC).", "RPBE single point of a partly opened cut, in VASP, 2 runs (28 atoms): 137 to 466 s each on 32 vCPUs (AMD EPYC).", "r²SCAN+rVV10 single point of the closed cell, in VASP, 2 runs (28 atoms): 144 to 453 s each on 32 vCPUs (Intel Xeon).", "r²SCAN+rVV10 single point of a slab, in VASP, 4 runs (28 atoms): 183 to 994 s each on 32 vCPUs (AMD EPYC, Intel Xeon).", "r²SCAN+rVV10 single point of a partly opened cut, in VASP, 2 runs (28 atoms): 382 to 824 s each on 32 vCPUs (AMD EPYC).", "r²SCAN relaxation of the crystal with its guest, in VASP, 2 runs (28 atoms): 475 to 527 s each on 32 vCPUs (AMD EPYC)."]}